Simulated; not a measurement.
{"material": "F-43m GaN(110) on Im-3 IrSb₃(110)", "family": "junctions of semiconductors and insulators", "design": {"substrate": "IrSb3", "film": "GaN F-43m", "fit": 1}, "method": "One abrupt interface between two stoichiometric slabs in vacuum, at 0 K, with the film strained to the substrate. Indices are on the axes of each space group's standard setting. Each crystal was relaxed beforehand in r²SCAN+rVV10 in VASP. The learned potential PET-MAD ranked its faces and endings, and with D3 chose the arrangement, and but for magnetic metals and some other magnets set the film's thinning and inner displacements and each slab's far face, which DFT holds as they are. r²SCAN+rVV10 in our DFT code (PAW, 480 eV, dipole correction) relaxed up to 6 Å on each side of the interface, and the same atoms of each slab alone, for up to three pairs of endings. The values are those of the pair with the highest work of separation less the cost of its two cuts, which is the potential's less what the bare slabs gain in DFT. A further search with PET-MAD and D3 then tried IrSb₃(110) with further neutral cuts. Its best pair of endings was relaxed in the same way, with its next if that was within 0.5 J/m², unless the potential put them over 1.5 J/m² behind the first search's best. They're ranked against single points of the first search's leading pair on that build, whose relaxed bare film they use where they share it. In that ranking the cuts' costs are from the bare slabs' DFT energies. Any lead of under 0.4 J/m² then counts as a tie, as does one against a further pair that rests on the cost of a slab whose two faces are unlike. Band edges are those of the unstrained bulk crystals in HSE06, plus any spin–orbit shift, lined up by the atoms' potentials in each slab's middle, and followed to the interface along any field there. The spin–orbit shifts of IrSb₃ and GaN are from r²SCAN in VASP.", "check_against_measurements": {"summary": "The valence offsets were compared with published measurements on 103 pairs, whatever face was measured, and the conduction offsets on 40, many of them derived from measured gaps. They were 0.91 and 0.93 eV off (root mean square). Half of the valence offsets were within 0.38 eV, but 19 missed by over 1 eV, and the worst by 3.9 eV. Sorted afterwards, those with a face that is said to be made neutral by a partly filled plane, or with a warning of a field, did no better than predicting no change, and those with a gap of over 6 eV were about 1.2 eV off. The work and the dipole are unchecked. About a fifth of the library was added after this comparison: most of its magnets, ordered alloys and semimetals, every crystal of over 24 atoms, and those with Pr, Nd or a noble gas.", "properties": {"valence offset": {"bar": "missed, with a mean error in a change of 0.92 eV, against a bar of 0.35 and 1.76 for predicting no change", "least_change_taken_as_resolved": "0.95 eV"}, "conduction offset": {"bar": "missed, with a mean error in a change of 0.70 eV, against a bar of 0.35 and 1.42 for predicting no change", "least_change_taken_as_resolved": "0.95 eV"}}}, "known_limit": "Our DFT code often warns that a k-mesh, which is shifted off Γ, lacks the crystal's symmetry. For 107 bulk crystals with that warning, the HSE06 gaps were within 0.1 eV of VASP's. Its effect on the slabs is untested.", "warnings": ["Nothing tests how far the two crystals would react in time, or whether this interface could be grown. Other faces, endings or oxygen contents can give very different values."], "caution": "Some of these results are doubtful; see the notes after them.", "substrate": {"formula": "IrSb3", "space_group": "Im-3", "lattice_lengths_A": [9.291, 9.291, 9.291], "face": "(110)", "cells_in_the_ending": 1, "outer_planes_before_relaxing": "Sb₂, Ir₂Sb₂ at 1.1 Å, Sb₂ at 2.1 Å", "on_the_relaxed_bare_face": "each element's outermost atom lies at a depth of 0.0 Å for Sb and 1.2 Å for Ir", "hse06_gap_eV": 0.7, "r2scan_rvv10_gap_without_spin_orbit_coupling_eV": 0.43, "spin_orbit_coupling_included": true, "bare_ionisation_energy_eV": 4.74, "bare_electron_affinity_eV": 4.04}, "film": {"formula": "GaN", "space_group": "F-43m", "lattice_lengths_A": [4.497, 4.497, 4.497], "face": "(110)", "cells_in_the_ending": 1, "outer_planes_before_relaxing": "GaN, GaN at 1.6 Å", "on_the_relaxed_bare_face": "each element's outermost atom lies at a depth of 0.0 Å for N and 0.2 Å for Ga", "note": "The lattice lengths are the unstrained crystal's, and the bare levels the strained film's.", "hse06_gap_eV": 3.0, "r2scan_rvv10_gap_without_spin_orbit_coupling_eV": 2.16, "spin_orbit_coupling_included": true, "bare_ionisation_energy_eV": 6.71, "bare_electron_affinity_eV": 3.7}, "fit": "4 cells of GaN(110) on 1 of IrSb₃(110), with [1-11] along [1-1-1], in 61.0 Å² and 160 atoms; the film is strained by +3.3% and +3.3% in the plane and −1.4% along its normal", "values": {"valence_offset_eV": -1.88, "conduction_offset_eV": 0.43, "work_of_separation_J_per_m2": null, "shortest_distance_across_A": 2.17, "interface_dipole_eV": null, "alignment": "straddling (type I), with the lower conduction edge in IrSb₃ and the higher valence edge in IrSb₃"}, "standard_errors": {"work_of_separation_J_per_m2": null, "valence_offset_eV": 0.06, "conduction_offset_eV": 0.06, "interface_dipole_eV": null, "shortest_distance_across_A": 0.04}, "definitions": {"valence_offset_eV": "The film's valence edge less the substrate's.", "conduction_offset_eV": "The film's conduction edge less the substrate's.", "work_of_separation_J_per_m2": "The energy to part the interface into two relaxed slabs, with the film still strained.", "shortest_distance_across_A": "The shortest distance between an atom of the substrate and one of the film.", "interface_dipole_eV": "How far joining raises the film's levels against the substrate's, from where a common vacuum level puts them.", "standard_errors": "Rough allowances for tied endings, a field in a slab, charge in r²SCAN's bands or a semimetal's gap on the k-mesh. They aren't statistical, and leave out the method's own error."}, "search": ["IrSb₃ ends, before relaxing and in one cell of its face, in Sb₂, Ir₂Sb₂ at 1.1 Å, Sb₂ at 2.1 Å", "GaN ends, before relaxing and in one cell of its face, in GaN, GaN at 1.6 Å"], "other_endings": null, "bonding": "shortest distance across 2.17 Å (N–Sb, the film's atom first); contacts within 1.17 times their covalent radii and 0.7 Å of both atoms' shortest: N–Sb 4.9 per nm² at 2.17–2.22 Å, Ga–Sb 6.6 per nm² at 2.55–2.91 Å, Ga–Ir 3.3 per nm² at 2.56–2.57 Å", "structure": {"cell_A": [[8.046, 0.0, 0.0], [-2.682, 7.586, 0.0], [0.0, 0.0, 57.6]], "symbols": "Sb Sb Sb Ir Ir Sb Sb Sb Sb Sb Sb Ir Ir Sb Sb Sb Sb Sb Sb Ir Ir Sb Sb Sb Sb Sb Sb Ir Ir Sb Sb Sb Sb Sb Sb Ir Ir Sb Sb Sb Sb Sb Sb Ir Ir Sb Sb Sb Sb Sb Sb Ir Ir Sb Sb Sb Sb Sb Sb Ir Ir Sb Sb Sb Ga N Ga N Ga N Ga N Ga N Ga N Ga N Ga N Ga N Ga N Ga N Ga N Ga N Ga N Ga N Ga N Ga N Ga N Ga N Ga N Ga N Ga N Ga N Ga N Ga N Ga N Ga N Ga N Ga N Ga N Ga N Ga N Ga N Ga N Ga N Ga N Ga N Ga N Ga N Ga N Ga N Ga N Ga N Ga N Ga N Ga N Ga N Ga N", "substrate_atoms": 64, "positions_from_the_learned_potential_A": [[5.39, 1.87, 7.03], [2.66, 5.6, 6.89], [0.96, 3.2, 6.88], [4.14, 0.02, 8.14], [6.72, 3.67, 8.14], [2.58, 2.03, 8.96], [4.31, 4.47, 8.96], [0.02, 5.67, 9.14], [5.41, 0.12, 10.31], [7.05, 2.45, 10.31], [-1.64, 6.85, 11.22], [4.04, 5.68, 11.31], [1.35, 1.88, 11.31], [1.68, 4.5, 11.34], [5.33, 3.67, 12.36], [3.68, 1.34, 12.36], [0.04, 5.66, 13.36], [0.04, 1.8, 13.58], [3.68, 6.95, 13.58], [6.7, 3.79, 14.59], [4.02, -0.0, 14.59], [5.33, 5.79, 15.6], [1.68, 0.64, 15.6], [5.33, 1.92, 15.81], [0.04, 3.92, 16.82], [1.68, 6.24, 16.82], [3.68, 3.09, 17.83], [1.34, 1.9, 17.87], [4.02, 5.69, 17.87], [7.05, 0.71, 17.92], [-0.04, 7.46, 18.93], [-1.68, 5.14, 18.93], [5.4, 1.87, 19.93], [2.72, 5.59, 20.15], [1.0, 3.16, 20.15], [4.02, -0.0, 21.16], [6.7, 3.79, 21.16], [2.64, 2.0, 22.16], [4.36, 4.43, 22.16], [-0.04, 5.72, 22.38], [5.4, 0.13, 23.39], [7.05, 2.45, 23.39], [-1.68, 6.88, 24.4], [4.02, 5.69, 24.44], [1.34, 1.9, 24.44], [1.68, 4.5, 24.49], [5.33, 3.67, 25.5], [3.68, 1.34, 25.5], [0.04, 5.66, 26.5], [0.04, 1.8, 26.72], [3.68, 6.95, 26.72], [6.71, 3.76, 27.7], [4.06, 0.02, 27.78], [5.34, 5.8, 28.68], [1.69, 0.62, 28.74], [5.28, 1.99, 29.14], [0.36, 3.8, 29.69], [1.85, 6.19, 29.93], [3.6, 3.22, 31.33], [1.38, 1.84, 31.07], [4.16, 5.75, 31.03], [7.08, 0.79, 31.32], [-0.21, 7.3, 32.07], [-1.52, 4.82, 31.45], [4.68, 3.86, 50.51], [3.83, 5.51, 50.72], [4.55, 0.85, 49.24], [3.85, 2.69, 49.21], [4.55, 3.68, 47.6], [6.55, 3.66, 47.63], [4.54, 0.83, 46.06], [3.86, 2.71, 46.06], [4.54, 3.67, 44.5], [6.54, 3.65, 44.5], [1.86, 2.73, 42.93], [3.86, 2.71, 42.93], [4.54, 3.67, 41.36], [3.86, 5.55, 41.36], [4.54, 0.83, 39.79], [3.86, 2.71, 39.79], [4.53, 3.67, 38.22], [6.52, 3.63, 38.25], [4.56, 0.85, 36.7], [3.85, 2.71, 36.62], [4.53, 3.66, 35.02], [6.5, 3.61, 35.15], [4.5, 0.82, 33.61], [3.84, 2.65, 33.45], [-0.68, 1.96, 50.51], [6.51, 3.61, 50.72], [4.55, 6.54, 49.24], [6.53, 0.8, 49.21], [7.23, 1.79, 47.6], [1.18, 1.77, 47.63], [4.54, 6.52, 46.06], [6.54, 0.81, 46.06], [7.22, 1.78, 44.5], [1.17, 1.76, 44.5], [4.54, 0.83, 42.93], [6.54, 0.81, 42.93], [7.22, 1.78, 41.36], [6.54, 3.65, 41.36], [4.54, 6.52, 39.79], [6.54, 0.81, 39.79], [7.23, 1.77, 38.22], [1.18, 1.76, 38.22], [4.56, 6.51, 36.66], [6.55, 0.8, 36.63], [7.21, 1.75, 35.03], [1.14, 1.76, 35.1], [4.55, 6.4, 33.47], [6.45, 0.74, 33.44], [2.0, 5.76, 50.51], [1.15, 7.4, 50.72], [1.87, 2.74, 49.24], [1.17, 4.59, 49.21], [1.86, 5.58, 47.6], [3.86, 5.56, 47.63], [1.86, 2.73, 46.06], [1.17, 4.6, 46.06], [1.86, 5.57, 44.5], [3.86, 5.55, 44.5], [-0.82, 4.62, 42.93], [1.17, 4.6, 42.93], [1.86, 5.57, 41.36], [1.17, 7.45, 41.36], [1.86, 2.73, 39.79], [1.17, 4.6, 39.79], [1.86, 5.58, 38.25], [3.86, 5.55, 38.22], [1.84, 2.75, 36.65], [1.17, 4.62, 36.7], [1.89, 5.56, 35.11], [3.88, 5.53, 35.08], [1.7, 2.75, 33.47], [1.17, 4.57, 33.68], [2.0, 0.07, 50.51], [1.15, 1.71, 50.72], [-0.81, 4.64, 49.24], [-1.51, 6.49, 49.21], [-0.82, 7.47, 47.6], [1.18, 7.46, 47.63], [-0.82, 4.62, 46.06], [-1.51, 6.5, 46.06], [-0.82, 7.47, 44.5], [1.17, 7.45, 44.5], [4.54, 6.52, 42.93], [-1.51, 6.5, 42.93], [-0.82, 7.47, 41.36], [1.17, 1.76, 41.36], [-0.82, 4.62, 39.79], [-1.51, 6.5, 39.79], [-0.82, 7.48, 38.26], [1.18, 7.46, 38.24], [-0.82, 4.61, 36.73], [-1.5, 6.49, 36.72], [-0.8, 7.54, 35.24], [1.2, 7.45, 35.18], [-0.68, 4.7, 33.85], [-1.44, 6.56, 33.75]], "relaxed_positions_A": [[5.39, 1.87, 7.03], [2.66, 5.6, 6.89], [0.96, 3.2, 6.88], [4.14, 0.02, 8.14], [6.72, 3.67, 8.14], [2.58, 2.03, 8.96], [4.31, 4.47, 8.96], [0.02, 5.67, 9.14], [5.41, 0.12, 10.31], [7.05, 2.45, 10.31], [-1.64, 6.85, 11.22], [4.04, 5.68, 11.31], [1.35, 1.88, 11.31], [1.68, 4.5, 11.34], [5.33, 3.67, 12.36], [3.68, 1.34, 12.36], [0.04, 5.66, 13.36], [0.04, 1.8, 13.58], [3.68, 6.95, 13.58], [6.7, 3.79, 14.59], [4.02, 0.0, 14.59], [5.33, 5.79, 15.6], [1.68, 0.64, 15.6], [5.33, 1.92, 15.81], [0.04, 3.92, 16.82], [1.68, 6.24, 16.82], [3.68, 3.09, 17.83], [1.34, 1.9, 17.87], [4.02, 5.69, 17.87], [7.05, 0.71, 17.92], [-0.04, 7.46, 18.93], [-1.68, 5.14, 18.93], [5.4, 1.87, 19.93], [2.72, 5.59, 20.15], [1.0, 3.16, 20.15], [4.02, 0.0, 21.16], [6.7, 3.79, 21.16], [2.64, 2.0, 22.16], [4.36, 4.43, 22.16], [-0.04, 5.72, 22.38], [5.4, 0.13, 23.39], [7.05, 2.45, 23.39], [-1.68, 6.88, 24.4], [4.02, 5.69, 24.44], [1.34, 1.9, 24.44], [1.68, 4.5, 24.49], [5.33, 3.67, 25.5], [3.68, 1.34, 25.5], [0.04, 5.66, 26.5], [0.04, 1.8, 26.72], [3.68, 6.95, 26.72], [6.71, 3.76, 27.7], [4.05, 0.0, 27.79], [5.34, 5.8, 28.69], [1.69, 0.62, 28.79], [5.25, 2.0, 29.14], [0.34, 3.77, 29.71], [1.94, 6.1, 29.83], [3.54, 3.23, 31.37], [1.36, 1.85, 31.1], [4.14, 5.76, 31.03], [7.07, 0.79, 31.32], [-0.27, 7.34, 32.14], [-1.5, 4.87, 31.46], [4.68, 3.88, 50.54], [3.83, 5.52, 50.74], [4.55, 0.86, 49.27], [3.85, 2.71, 49.23], [4.54, 3.7, 47.63], [6.54, 3.68, 47.65], [4.54, 0.85, 46.09], [3.85, 2.72, 46.09], [4.54, 3.69, 44.52], [6.54, 3.67, 44.52], [1.86, 2.74, 42.95], [3.85, 2.72, 42.95], [4.54, 3.69, 41.39], [3.85, 5.57, 41.39], [4.54, 0.85, 39.82], [3.85, 2.72, 39.82], [4.52, 3.69, 38.24], [6.52, 3.65, 38.27], [4.55, 0.87, 36.72], [3.83, 2.73, 36.65], [4.51, 3.68, 35.04], [6.49, 3.63, 35.18], [4.48, 0.84, 33.64], [3.81, 2.67, 33.47], [-0.69, 1.98, 50.54], [6.51, 3.63, 50.74], [4.55, 6.55, 49.27], [6.53, 0.82, 49.23], [7.23, 1.8, 47.63], [1.18, 1.78, 47.65], [4.54, 6.54, 46.09], [6.54, 0.83, 46.09], [7.22, 1.79, 44.52], [1.17, 1.78, 44.52], [4.54, 0.85, 42.95], [6.54, 0.83, 42.95], [7.22, 1.79, 41.39], [6.54, 3.67, 41.39], [4.54, 6.54, 39.82], [6.54, 0.83, 39.82], [7.22, 1.79, 38.24], [1.17, 1.78, 38.25], [4.55, 6.53, 36.68], [6.54, 0.82, 36.65], [7.2, 1.77, 35.05], [1.13, 1.79, 35.13], [4.55, 6.43, 33.48], [6.43, 0.75, 33.45], [1.99, 5.77, 50.54], [1.15, 7.42, 50.74], [1.87, 2.76, 49.27], [1.16, 4.61, 49.23], [1.86, 5.6, 47.63], [3.86, 5.58, 47.65], [1.86, 2.74, 46.09], [1.17, 4.62, 46.09], [1.86, 5.59, 44.52], [3.85, 5.57, 44.52], [-0.83, 4.64, 42.95], [1.17, 4.62, 42.95], [1.86, 5.59, 41.39], [1.17, 7.46, 41.39], [1.86, 2.74, 39.82], [1.17, 4.62, 39.82], [1.86, 5.6, 38.27], [3.85, 5.57, 38.25], [1.83, 2.78, 36.67], [1.16, 4.64, 36.73], [1.88, 5.58, 35.12], [3.88, 5.56, 35.09], [1.66, 2.77, 33.47], [1.16, 4.61, 33.69], [1.99, 0.09, 50.54], [1.15, 1.73, 50.74], [-0.81, 4.66, 49.27], [-1.52, 6.5, 49.23], [-0.82, 7.49, 47.63], [1.18, 7.47, 47.65], [-0.83, 4.64, 46.09], [-1.51, 6.52, 46.09], [-0.83, 7.48, 44.52], [1.17, 7.46, 44.52], [4.54, 6.54, 42.95], [-1.51, 6.52, 42.95], [-0.83, 7.48, 41.39], [1.17, 1.78, 41.39], [-0.83, 4.64, 39.82], [-1.51, 6.52, 39.82], [-0.82, 7.5, 38.29], [1.17, 7.48, 38.27], [-0.83, 4.63, 36.75], [-1.52, 6.5, 36.76], [-0.82, 7.57, 35.28], [1.18, 7.47, 35.2], [-0.69, 4.73, 33.87], [-1.47, 6.59, 33.79]], "largest_force_eV_per_A": 0.039}, "notes_on_the_results": {"warnings": ["Another arrangement ties with the reported one, so its values could have come first.", "The comparison with measurements was made on an earlier build than this pair's runs, and wasn't repeated on theirs."], "why_null": "Values of work_of_separation_J_per_m2, other_endings and interface_dipole_eV that aren't known to be sound are left out."}, "run_times": ["structure search with the learned potential PET-MAD and D3 (160 atoms): 486 s on 16 vCPUs (AMD EPYC).", "r²SCAN+rVV10 potentials and edges of a bulk crystal in our DFT code, 2 runs (2 to 16 atoms): 6 to 8 s each on 16 vCPUs (AMD EPYC).", "HSE06 band edges of a bulk crystal in our DFT code, 2 runs (2 to 16 atoms): 4 to 13 s each on 16 vCPUs (AMD EPYC).", "r²SCAN+rVV10 relaxation of a slab in our DFT code, 3 runs (64 to 160 atoms): 95 to 314 s each on 16 vCPUs (AMD EPYC).", "r²SCAN+rVV10 single point of a slab in our DFT code, 3 runs (64 to 160 atoms): 103 to 551 s each on 16 vCPUs (AMD EPYC, Intel Xeon).", "structure search with the learned potential PET-MAD and D3 (160 atoms): 405 s on 16 vCPUs (AMD EPYC).", "r²SCAN+rVV10 single point of a slab in our DFT code, 3 runs (160 atoms): 226 to 327 s each on 32 vCPUs (AMD EPYC, Intel Xeon).", "r²SCAN+rVV10 single point of a slab in our DFT code, 4 runs (64 to 96 atoms): 59 to 97 s each on 16 vCPUs (AMD EPYC, Intel Xeon).", "potentials and band edges of a bulk crystal in our DFT code, in r²SCAN+rVV10, 2 runs (2 to 16 atoms): 5 to 7 s each on 16 vCPUs (AMD EPYC, Intel Xeon).", "r²SCAN+rVV10 relaxation of a slab in our DFT code, 2 runs (160 atoms): 325 to 340 s each on 16 vCPUs (AMD EPYC).", "r²SCAN+rVV10 relaxation of a slab in our DFT code, 2 runs (64 atoms): 138 to 237 s each on 8 vCPUs (AMD EPYC, Intel Xeon).", "energies of bare slabs, with their faces cut and relaxed, in the learned potential PET-MAD with D3, 2 runs (64 atoms): 28 s each on 4 vCPUs (Intel Xeon).", "HSE06 band edges of IrSb₃, at listed points and over the zone, in our DFT code (16 atoms): 13 s on 16 vCPUs (AMD EPYC).", "HSE06 band edges of GaN, at listed points and over the zone, in our DFT code (2 atoms): 10 s on 16 vCPUs (Intel Xeon)."]}